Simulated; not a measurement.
{"material": "perovskite BaTiO₃ with 3 Zr for Ti in 8 formula units, with its cations in a quasi-random order, stress-free", "wanted": "its energy against competing phases", "series": ["perovskite ATiO₃ with 3 Zr for Ti in 8 formula units, with its cations in a quasi-random order, stress-free: A changes", "perovskite BaTiO₃ with n times 1 Zr for Ti, with its cations in a quasi-random order, stress-free: the share changes", "perovskite BaTiO₃ with 3 M for Ti in 8 formula units, with its cations in a quasi-random order, stress-free: M changes"], "method": "Plane-wave PAW DFT in VASP 6.6.1 (a patched build, r10), at 0 K and without spin, in a neutral periodic cell, Ba₈Ti₅Zr₃O₂₄. It has a cutoff of 600 eV, mostly the GW potentials, a correction for Pulay stress, and 8 k-points, moved a quarter of a step off Γ. Its cations' order is the one in that cell whose pair correlations are nearest to a random alloy's. The learned potential PET-MAD searched for distortions from 34 shaken starts, and PBEsol relaxed its lowest 3 minima and went on from the lowest. As the cell repeats, its added Zr atoms form endless sheets of sites under 4 Å apart. Each functional relaxed the atoms and the lattice itself, and went on downhill wherever a vibration at Γ was unstable, alone or with a strain, whose stiffness was taken from the learned potential. So only distortions with this cell's period were tried. Each other phase has its own search and relaxations, in a cell and on a k-mesh of its own. HSE06's energies are for the r²SCAN+rVV10 structures, as PBEsol's on a fine k-mesh plus the hybrid's change from it on a coarse one.", "definitions": "A formula unit is that of the undoped host, BaTiO₃, with its share of any added or missing atoms. Energies have no zero-point or thermal part, and no surfaces. A cell's framework is the bonds of the cations on Ti's sites, up to 1.3 times each one's mean length. The cell counts as its phase while it keeps most of the ideal framework's bonds, gains few others, and keeps roughly its shape, so it may be tilted, distorted, or rebuilt around a dopant. Coordinations are Hoppe's effective ones. Other compounds of these elements, which weren't tried, may lie lower.", "known_errors": ["These energies have no check against measurements for such oxides.", "In four cases, finer k-meshes moved these energies by up to 1.5 meV per formula unit (6% of that difference), and HSE06's by up to 4 meV (1% of that one).", "A doped cell is one arrangement, and not an average over them. So the arrangement, and the cell's shape, can decide the sign of a change, and of a trend with the share.", "The learned potential slightly favours polar forms. Of the first 135 cells that were searched again from another seed, two ended lower, by 1 and 4 meV per formula unit. "], "a_formula_unit_could_split_into": {"perovskite BaTiO₃": 0.625, "perovskite BaZrO₃": 0.375}, "its energy over the compounds into which it could split, in meV per formula unit": {"r²SCAN+rVV10": 28.9, "PBEsol": 33.1, "LDA": 46.9, "HSE06": 19.5, "methods_agree_on_the_sign": "yes"}, "each_phase_in_r²SCAN+rVV10": {"perovskite": {"space_group": "Cm", "a_b_c_A": [4.105, 4.105, 4.049], "volume_per_formula_unit_A3": 68.22, "mean_bond_A_and_coordination": {"Ba": [2.884, 11.8], "Zr": [2.085, 5.9], "Ti": [1.932, 4.8]}, "framework's_bonds": {"ideal": 48, "lost": 0, "new": 0}, "largest_shift_from_an_ideal_site_A": 0.23, "HSE06_gap_eV": 4.13}, "perovskite BaTiO₃": {"space_group": "R3m", "a_b_c_A": [4.005, 4.005, 4.007], "volume_per_formula_unit_A3": 64.27, "mean_bond_A_and_coordination": {"Ba": [2.829, 11.9], "Ti": [1.952, 5.1]}, "framework's_bonds": {"ideal": 24, "lost": 0, "new": 0}, "largest_shift_from_an_ideal_site_A": 0.19, "HSE06_gap_eV": 3.87}, "perovskite BaZrO₃": {"space_group": "I4/mcm", "a_b_c_A": [4.192, 4.197, 4.192], "volume_per_formula_unit_A3": 73.77, "mean_bond_A_and_coordination": {"Ba": [2.96, 11.9], "Zr": [2.098, 6.0]}, "framework's_bonds": {"ideal": 24, "lost": 0, "new": 0}, "largest_shift_from_an_ideal_site_A": 0.1, "HSE06_gap_eV": 4.75}}, "run_times": ["a search with the learned potential PET-MAD, 3 runs (20 to 40 atoms): 70 to 165 s each on 16 vCPUs (AMD EPYC, Intel Xeon).", "PBEsol relaxation in VASP, 4 runs (40 atoms): 224 to 431 s each on 32 vCPUs (AMD EPYC, Intel Xeon).", "PBEsol forces on displaced atoms in VASP, 8 runs (40 atoms): 1,112 to 2,767 s each on 32 vCPUs (AMD EPYC, Intel Xeon).", "r²SCAN+rVV10 relaxation in VASP, 2 runs (40 atoms): 822 to 1,268 s each on 32 vCPUs (Intel Xeon).", "PBEsol permittivity and Born charges by perturbation theory in VASP, 2 runs (40 atoms): 2,559 to 3,963 s each on 32 vCPUs (AMD EPYC).", "r²SCAN+rVV10 forces on displaced atoms in VASP, 5 runs (40 atoms): 827 to 1,560 s each on 32 vCPUs (AMD EPYC, Intel Xeon).", "r²SCAN+rVV10 relaxation under constant forces in VASP, 2 runs (40 atoms): 1,066 to 1,500 s each on 32 vCPUs (AMD EPYC).", "r²SCAN+rVV10 levels on a fine mesh in VASP (40 atoms): 891 s on 32 vCPUs (AMD EPYC).", "PBEsol relaxation under constant forces in VASP, 2 runs (40 atoms): 379 to 448 s each on 32 vCPUs (AMD EPYC).", "PBEsol levels on a fine mesh in VASP, 2 runs (40 atoms): 614 to 829 s each on 32 vCPUs (AMD EPYC, Intel Xeon).", "LDA relaxation in VASP (40 atoms): 401 s on 32 vCPUs (AMD EPYC).", "LDA forces on displaced atoms in VASP, 3 runs (40 atoms): 418 to 701 s each on 32 vCPUs (Intel Xeon).", "LDA permittivity and Born charges by perturbation theory in VASP (40 atoms): 3,448 s on 32 vCPUs (AMD EPYC).", "LDA relaxation under constant forces in VASP, 2 runs (40 atoms): 606 to 910 s each on 32 vCPUs (AMD EPYC, Intel Xeon).", "LDA levels on a fine mesh in VASP (40 atoms): 731 s on 32 vCPUs (AMD EPYC).", "HSE06 single point in VASP, 3 runs (20 to 40 atoms): 317 to 816 s each on 32 vCPUs (AMD EPYC).", "dielectric-dependent hybrid single point in VASP (40 atoms): 832 s on 32 vCPUs (Intel Xeon).", "PBEsol relaxation in VASP, 8 runs (20 atoms): 161 to 1,376 s each on 16 vCPUs (AMD EPYC, Intel Xeon).", "PBEsol forces on displaced atoms in VASP, 3 runs (20 atoms): 767 to 1,087 s each on 16 vCPUs (AMD EPYC).", "r²SCAN+rVV10 relaxation in VASP, 3 runs (20 atoms): 628 to 1,271 s each on 16 vCPUs (AMD EPYC, Intel Xeon).", "PBEsol permittivity and Born charges by perturbation theory in VASP, 2 runs (20 atoms): 784 to 1,120 s each on 16 vCPUs (AMD EPYC, Intel Xeon).", "r²SCAN+rVV10 forces on displaced atoms in VASP, 4 runs (20 atoms): 716 to 1,099 s each on 16 vCPUs (AMD EPYC).", "LDA relaxation in VASP, 2 runs (20 atoms): 174 to 296 s each on 16 vCPUs (AMD EPYC, Intel Xeon).", "LDA forces on displaced atoms in VASP, 2 runs (20 atoms): 508 to 547 s each on 16 vCPUs (AMD EPYC).", "PBEsol levels on a fine mesh in VASP, 2 runs (20 atoms): 147 to 291 s each on 16 vCPUs (AMD EPYC, Intel Xeon)."]}